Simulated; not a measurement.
{"film": "amorphous In–W–Zn oxide (In:W:Zn = 3:1:2)", "defect": "one H in an oxygen vacancy", "series": "Single H atoms in oxygen vacancies in amorphous In–W–Zn oxide (In:W:Zn = 3:1:2), from site to site", "method": "Plane-wave PAW DFT in our DFT code, at the one k-point (¼, ¼, ¼) and at the film's own fixed lattice. r²SCAN found the structures, with the middle of a smooth cutoff at 330 eV in the searches and then at 540 eV. HSE06, DD-PBE0 and HISS are single points at those structures, at 510 eV. DD-PBE0 has 1/ε∞ = 0.254 of exact exchange, by the film's calculated ε∞, and HISS is a double range-separated hybrid. An even number of electrons was relaxed without spin, and then tested for a lower magnetic state in r²SCAN, but in the hybrids' single points only at saddles with a narrow gap, and where W has about a fifth or more of r²SCAN's highest filled level. \"HSE06, relaxed\" is no single point, but has each structure converged again in HSE06. At each charge DFT relaxed starting structures about the site, and for a full shell that stayed there a learned potential proposed more. The lowest form at the site was taken, which needn't be the lowest in the cell. Where hops were searched, it then settled, step by step, into any lower minimum that it reaches with its electrons kept, either over less than 0.2 eV or, if that minimum is no hop away, by a way no higher than its lowest hop. Values are for the settled form unless they say otherwise. No search was made for single electrons on one or two W ions, which r²SCAN may not hold. Only forms with the H on metal were searched, and a hydroxyl beside trapped electrons may lie lower, as one did by 1.1 eV in r²SCAN in a cell of amorphous SnO₂. Further electrons count as the defect's if a metal within 4.2 Å of the H has a good share of them, so their trap may be a new bond beside it. Some starts at −1 moved metals, an O or the H by 1 to 3 Å to make room for one, and how fast such a form arises is unknown. The learned potential followed up only the first round of those starts, and only where that gave a new or lower form. A hop moves an O or H by over 1.5 Å to another site, or changes what an H is bonded to. It keeps any trapped electrons at every minimum and saddle on its way, and in r²SCAN has a barrier back of at least 0.15 eV. Its barrier is r²SCAN's highest saddle over the start, with no zero-point energy or correction for images. Where it has several, those within 0.1 eV of that one were tested too, and some lower ones, as where its prefactor is large. Its rate adds the waiting time over any of them that lengthens the wait by a quarter or more in some method. An untested one may still be the slowest. A rate is along that one way, and counts no time in any minimum but the start. A hop's end may fall further. A single hop may be undone, so these aren't the activation energies of diffusion. Climbing-image nudged elastic bands (NEBs) ran towards the likeliest neighbouring minima. A saddle was sought at each hump, and any that converged was relaxed down both sides, until saddles, or NEBs with no hump, joined the two ends, or a few rounds had run. The lowest hops found are given, with each sort of end in turn. Rates are from harmonic transition-state theory with quantum modes and no thermal expansion, times Skodje and Truhlar's tunnelling factor for a parabolic barrier. A prefactor is one saddle's rate divided by exp(−barrier/kT), so it includes the zero-point energy, which the barrier leaves out. Every method's rate has r²SCAN's prefactor, in which any other mode within 15 cm⁻¹ of zero counts as 15. The modes are the whole cell's, at the lower cutoff. Structures and charges are r²SCAN's. A metal counts as bonded to O and to H within 2.65 and 2.45 Å for In, 2.55 and 2.25 Å for W and 2.5 and 2.25 Å for Zn. A bond to O is broken or made if it passes that by 0.15 Å on both sides. Coordinates are in Å from the O, the vacant site, the H or the middle of two H.", "film's_making": "The film is modelled by 6 cubic and periodic cells of 155 atoms, with no surface and no hydrogen of their own. They're fully oxidised (In at +3, W at +6, Zn at +2), so no cation dopes them, and they have no carriers. A learned potential cooled each from a melt, at 30 K/ps from 1,900 to 700 K, at no pressure. Its cations began mixed at random, and cells so small can't show whether they would separate. r²SCAN relaxed the cells to zero pressure, though a cube keeps a shear stress, mostly of 1 to 2 GPa, and aged them: it put a vacancy (neutral, and +2) or a proton at each O, or a hydride beside each metal atom, relaxed, undid that and relaxed again, and kept forms that were over 0.04 eV lower with no O–O or metal–metal bond. A wider search can still find lower ones. A sputtered or ALD film isn't made so, and its structure may differ.", "known_errors": "A random sample of defects was repeated, across some tens of amorphous oxides of In or Sn with various other cations. At the same structures, 55 r²SCAN barriers differed in VASP by 0.04 eV (root mean square; 5% of their mean). Against the RPA at the same structures, 227 barriers differed by 14% of their mean in r²SCAN, 8% in HSE06, 7% in DD-PBE0 and 18% in HISS (root mean squares). On average r²SCAN's were 7% lower, and HISS's 7% higher. The following tests are of the same methods in amorphous In–Ga–Zn oxides, and not in this film. At 34 sites r²SCAN's search was repeated with twice the effort and another seed. Of their 50 lowest barriers, 37 stayed within 0.05 eV. The rest moved by a median of 24%, and three several-fold, mostly as the defect began in another form. At the full cutoff and with opposite finite differences, 12 hops' r²SCAN prefactors moved by 0.08 of a decade (root mean square; 20%), but the harmonic approximation itself wasn't tested. Converged again in cells eight times as large, in r²SCAN at the lower cutoff, 61 barriers moved by 0.10 eV (root mean square; 12% of their mean), and most where the defect rearranges the film widely. Nine more had saddles whose filled level lay over r²SCAN's conduction edge or within 0.3 eV of it, and at least four of those ionised. Even with their electrons kept at the defect, the nine fell by 25% on average (17% in HSE06 at those structures), and two by over 75%.", "lab_check": "Nothing that this method gives for defects in this film has been checked against measurements. Against six measured amorphous oxides with Sn or Mg, HSE06's gaps were on average 31% too narrow, and HISS's and DD-PBE0's 12 and 15% off (root mean squares). What follows is of the same method in oxides of In, Ga and Zn alone. We found no measured barrier or rate that is known to be this defect's, so these values are unchecked. Models of films' anneals and transistors' drift that were built on like calculations have missed their tests against measurements.", "cell": {"atoms": "In30 W10 Zn20 O95", "side_Å": 12.83, "film's_density_g/cm³": 6.67}, "site": "cell 1, site 108 (In2Zn2), an O that was chosen at random, apart from its cell's others", "charges": [{"charge": "+1", "start": {"vacant_O_site_in_the_perfect_film": {"its_metals_(and_how_many_O_each_has)": "Zn at 1.94 Å (4 O), Zn at 1.99 Å (4 O), In at 2.16 Å (6 O), In at 2.48 Å (6 O)", "Bader_charge_e": -1.28, "electron's_potential_energy_over_the_mean_at_O_eV": 0.76}, "hydrogen_is": "H on metal", "hydrogen": [{"nearest_O_Å": 2.744, "its_metals": "Zn at 1.72 Å (3 O), In at 2.16 Å (5 O)", "Bader_charge_e": -0.45}]}, "search": "36 relaxations at neighbouring places, 27 NEBs and 35 saddles", "ionising": "It can give electrons to the conduction band, as it becomes a hydroxyl. In r²SCAN the lowest such way found has its top 2.04 eV over the start. That is only an upper bound, and has no rate, since the band lies well over its true edge at this k-point.", "hops": [{"hop": "H moves among the metals", "saddles_on_the_way": 1, "H_moves_Å": [4.2], "film's_change": {"furthest_move": "Zn by 1.53 Å", "move_over_0.5_Å": "2 Zn, 5 O and 1 In", "bonds_broken": "1 Zn–O", "bonds_made": "2 In–O and 4 Zn–O"}, "saddle": {"its_unstable_mode_moves_most": "H", "hydrogen": [{"nearest_O_Å": 2.229, "its_metals": "Zn at 1.49 Å (2 O)", "Bader_charge_e": -0.26}], "atoms_within_3.5_Å_of_the_moving_H_xyz": "H 0.00 0.00 0.00; Zn -0.76 0.92 0.90; O 0.93 0.86 -1.83; O -1.85 -0.39 2.06; O -0.19 -2.54 -1.50; O 2.85 0.92 0.16; W 2.67 0.34 -1.55; Zn 0.48 2.67 -1.68; O 1.04 2.58 1.74; O 0.94 -1.82 2.61; O -1.82 2.30 1.66; Zn -0.41 -0.68 3.31; O -3.01 -1.29 -1.16", "imaginary_wavenumber_cm⁻¹": 57}, "end": {"hydrogen_is": "H on metal", "hydrogen": [{"nearest_O_Å": 2.377, "its_metals": "Zn at 1.57 Å (3 O), Zn at 1.79 Å (4 O)", "Bader_charge_e": -0.39}]}, "end_over_the_start_eV": {"r²SCAN": 0.88, "HSE06": 0.93, "DD-PBE0": 0.92, "HISS": 0.91, "HSE06, relaxed": 0.92}, "barrier_eV": {"r²SCAN": 1.17, "HSE06": 1.24, "DD-PBE0": 1.24, "HISS": 1.24, "HSE06, relaxed": 1.21}, "barrier's_range_across_methods": {"eV": 0.07, "percent_of_their_mean": 6}, "zero-point_change_eV": 0.04, "rates": {"100 °C": {"prefactor_THz": 1.5, "log10_of_the_rate_per_second": {"r²SCAN": -3.6, "HSE06": -4.5, "DD-PBE0": -4.5, "HISS": -4.6, "HSE06, relaxed": -4.2}, "range_in_decades": 1.0, "H's_rate_over_D's": 0.8}, "250 °C": {"prefactor_THz": 2.3, "log10_of_the_rate_per_second": {"r²SCAN": 1.1, "HSE06": 0.4, "DD-PBE0": 0.5, "HISS": 0.4, "HSE06, relaxed": 0.7}, "range_in_decades": 0.7, "H's_rate_over_D's": 0.9}, "400 °C": {"prefactor_THz": 2.9, "log10_of_the_rate_per_second": {"r²SCAN": 3.7, "HSE06": 3.2, "DD-PBE0": 3.2, "HISS": 3.2, "HSE06, relaxed": 3.4}, "range_in_decades": 0.6, "H's_rate_over_D's": 0.9}}}, {"hop": "from H on metal to a hydroxyl", "saddles_on_the_way": 2, "H_moves_Å": [1.68], "film's_change": {"furthest_move": "Zn by 1.44 Å", "move_over_0.5_Å": "3 Zn and 4 O", "bonds_broken": "3 In–O and 3 Zn–O", "bonds_made": "2 In–O and 4 Zn–O"}, "saddle": {"its_unstable_mode_moves_most": "H", "hydrogen": [{"nearest_O_Å": 1.415, "next_O_Å": 2.61, "between_those_O_Å": 2.9, "nearest_O's_metals": "Zn at 1.97 Å (4 O), Zn at 2.03 Å (5 O), In at 2.11 Å (6 O)", "its_metals": "In at 1.91 Å (4 O)", "Bader_charge_e": 0.06}], "atoms_within_3.5_Å_of_the_moving_H_xyz": "H 0.00 0.00 0.00; O -0.20 1.38 0.22; In -0.70 -1.76 -0.17; Zn -0.77 1.45 -1.67; Zn -1.66 1.19 1.61; O -2.52 -0.31 0.61; In 1.43 1.98 1.42; O 0.69 0.51 -2.73; O 1.70 0.14 2.43; O -0.90 -2.49 1.98; O -0.84 -1.76 -2.89", "imaginary_wavenumber_cm⁻¹": 1108}, "end": {"hydrogen_is": "a hydroxyl", "hydrogen": [{"nearest_O_Å": 0.996, "next_O_Å": 2.62, "between_those_O_Å": 2.85, "nearest_O's_metals": "Zn at 2.05 Å (4 O), Zn at 2.15 Å (5 O), In at 2.19 Å (6 O)", "Bader_charge_e": 0.51}], "trapped_electrons": {"of_the_highest_filled_level": "In with 4 O has 28% (and gains 0.89 e)"}}, "end_over_the_start_eV": {"r²SCAN": 0.82, "HSE06": 0.84, "DD-PBE0": 0.86, "HISS": 1.12, "HSE06, relaxed": 0.82}, "barrier_eV": {"r²SCAN": 1.31, "HSE06": 1.37, "DD-PBE0": 1.38, "HISS": 1.57, "HSE06, relaxed": 1.35}, "barrier's_range_across_methods": {"eV": 0.26, "percent_of_their_mean": 19}, "zero-point_change_eV": -0.07, "rates": {"100 °C": {"prefactor_THz": 3000.0, "log10_of_the_rate_per_second": {"r²SCAN": -2.2, "HSE06": -3.0, "DD-PBE0": -3.1, "HISS": -5.8, "HSE06, relaxed": -2.8}, "range_in_decades": 3.6, "H's_rate_over_D's": 2.4}, "250 °C": {"prefactor_THz": 1500.0, "log10_of_the_rate_per_second": {"r²SCAN": 2.6, "HSE06": 2.0, "DD-PBE0": 1.9, "HISS": 0.0, "HSE06, relaxed": 2.1}, "range_in_decades": 2.5, "H's_rate_over_D's": 1.7}, "400 °C": {"prefactor_THz": 1200.0, "log10_of_the_rate_per_second": {"r²SCAN": 5.3, "HSE06": 4.8, "DD-PBE0": 4.7, "HISS": 3.3, "HSE06, relaxed": 4.9}, "range_in_decades": 2.0, "H's_rate_over_D's": 1.6}}, "notes": ["Its prefactor is unusually large, as the modes are much softer at the saddle. The harmonic rate may be too high, or another of its saddles may limit it."]}, {"hop": "H moves among the metals", "saddles_on_the_way": 3, "H_moves_Å": [5.07], "film's_change": {"furthest_move": "Zn by 1.48 Å", "move_over_0.5_Å": "3 Zn, 2 In and 7 O", "bonds_broken": "4 In–O and 6 Zn–O", "bonds_made": "2 In–O and 4 Zn–O"}, "saddle": {"its_unstable_mode_moves_most": "H", "hydrogen": [{"nearest_O_Å": 2.415, "its_metals": "In at 1.81 Å (5 O)", "Bader_charge_e": -0.37}], "atoms_within_3.5_Å_of_the_moving_H_xyz": "H 0.00 0.00 0.00; In -1.36 -0.77 0.90; Zn 0.58 1.98 1.05; O -0.51 0.78 2.23; O 0.74 -1.77 -1.66; O 1.68 1.85 -0.61; O -2.22 -0.68 -1.19; In -0.82 -0.97 -2.73; O -0.77 -2.96 0.90; O 1.98 -0.91 2.62; Zn 2.58 -1.90 -1.40", "imaginary_wavenumber_cm⁻¹": 119}, "end": {"hydrogen_is": "H on metal", "hydrogen": [{"nearest_O_Å": 2.348, "its_metals": "In at 1.86 Å (5 O), W at 2.10 Å (4 O)", "Bader_charge_e": -0.46}]}, "end_over_the_start_eV": {"r²SCAN": 0.99, "HSE06": 0.91, "DD-PBE0": 0.92, "HISS": 0.77, "HSE06, relaxed": 0.91}, "barrier_eV": {"r²SCAN": 1.41, "HSE06": 1.33, "DD-PBE0": 1.33, "HISS": 1.25, "HSE06, relaxed": 1.32}, "barrier's_range_across_methods": {"eV": 0.16, "percent_of_their_mean": 12}, "zero-point_change_eV": 0.03, "rates": {"100 °C": {"prefactor_THz": 4.9, "log10_of_the_rate_per_second": {"r²SCAN": -6.4, "HSE06": -5.3, "DD-PBE0": -5.3, "HISS": -4.2, "HSE06, relaxed": -5.1}, "range_in_decades": 2.2, "H's_rate_over_D's": 1.0}, "250 °C": {"prefactor_THz": 6.6, "log10_of_the_rate_per_second": {"r²SCAN": -0.8, "HSE06": 0.0, "DD-PBE0": 0.0, "HISS": 0.8, "HSE06, relaxed": 0.1}, "range_in_decades": 1.6, "H's_rate_over_D's": 1.0}, "400 °C": {"prefactor_THz": 7.5, "log10_of_the_rate_per_second": {"r²SCAN": 2.3, "HSE06": 2.9, "DD-PBE0": 2.9, "HISS": 3.5, "HSE06, relaxed": 3.0}, "range_in_decades": 1.2, "H's_rate_over_D's": 1.0}}}]}], "note_on_the_runs": "A run of rough relaxations has up to four, with the time of all and the steps of the longest.", "run_times": ["rough r²SCAN relaxations of a search, in our DFT code, 9 runs (155 atoms): 521 to 1,145 s each on 4 vCPUs (AMD EPYC, Intel Xeon).", "rough r²SCAN bands, with their saddles and descents, in our DFT code, 27 runs (155 atoms): 279 to 12,563 s each on 4 vCPUs (AMD EPYC, Intel Xeon).", "r²SCAN saddle search and single point, in our DFT code, 4 runs (155 atoms): 379 to 800 s each on 8 vCPUs (AMD EPYC, Intel Xeon).", "single points in HSE06, DD-PBE0, HISS, with the search for lower states, in our DFT code, 5 runs (155 atoms): 824 to 1,316 s each on 16 vCPUs (AMD EPYC, Intel Xeon).", "HSE06 saddle search and single point, in our DFT code, 3 runs (155 atoms): 1,676 to 4,164 s each on 16 vCPUs (Intel Xeon).", "r²SCAN relaxation and single point, in our DFT code, 3 runs (155 atoms): 468 to 792 s each on 8 vCPUs (Intel Xeon).", "HSE06 relaxation and single point, in our DFT code, 3 runs (155 atoms): 456 to 499 s each on 16 vCPUs (AMD EPYC).", "the whole cell's rough r²SCAN force constants, by finite differences, in our DFT code, 2 runs (155 atoms): 156 to 175 s each on one H100.", "single points in HSE06, DD-PBE0, HISS, with the search for lower states, in our DFT code (155 atoms): 1,625 s on 32 vCPUs (AMD EPYC).", "the whole cell's rough r²SCAN force constants, by finite differences, in our DFT code, 2 runs (155 atoms): 2,527 to 10,488 s each on 16 vCPUs (AMD EPYC, Intel Xeon)."]}